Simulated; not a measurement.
{"formula": "SrCm2O4", "space_group": "Cmcm", "property": "magnetic ground state among collinear orders", "method": {"name": "r²SCAN", "program": "dft", "known_error": "On compounds of Ce, Yb and the actinides in our tests, it told rightly whether a magnet has a net moment or is an antiferromagnet in 29 of 41, and gave moments to 30 of 43 that have no magnetic order."}, "notes": ["The moments are spins alone, and a site's is that within a sphere whose radius is about 0.4 of its atom's shortest bond.", "The values with spin–orbit coupling rest on a further run, with no atom moved and the spins started along c. All the others leave it out.", "Nearly all the compounds of Cm from which the hull is built are copies of like elements' compounds, so a missing competing phase is likelier than usual.", "The fillings of the 5f orbitals in these states weren't compared, so some of the difference between them may not be a coupling of the spins.", "The gap in r²SCAN is typically 20 to 30% too narrow, by our tests.", "With spin–orbit coupling a gap in r²SCAN is usually too narrow, so it needn't be nearer the real one than the gap without."], "caution": "Some of these results are doubtful; see the notes after them.", "values": {"magnetic_order": "antiferromagnetic", "kind_of_order_is_decided_in_this_method": true, "net_moment_μB_per_formula_unit": 0.0, "site_moments_μB": {"Cm": [6.28, -6.28]}, "with_spin_orbit": {"sizes_of_spin_moments_μB": {"Cm": 6.1}}, "without_it_on_the_same_k_points": {"sizes_of_spin_moments_μB": {"Cm": 6.28}}, "list_of_orders": [{"order": "the ground state's order (spins opposed in none of the Cm–Cm pairs at 3.45 Å, all at 3.48 Å, all at 3.64 Å, all at 3.99 Å and all at 4.90 Å)", "energy_meV_per_magnetic_atom": -21}, {"order": "spins opposed in none of the Cm–Cm pairs at 3.45 Å, all at 3.48 Å, all at 3.64 Å, none at 3.99 Å and all at 4.90 Å", "energy_meV_per_magnetic_atom": -19.5}, {"order": "spins opposed in none of the Cm–Cm pairs at 3.45 Å, none at 3.48 Å, all at 3.64 Å, all at 3.99 Å and none at 4.90 Å", "energy_meV_per_magnetic_atom": -18.3}, {"order": "spins opposed in all of the Cm–Cm pairs at 3.45 Å, all at 3.48 Å, half at 3.64 Å, all at 3.99 Å and none at 4.90 Å", "energy_meV_per_magnetic_atom": -16.6}, {"order": "parallel spins", "energy_meV_per_magnetic_atom": 0}]}, "structure": {"cell": {"a": 3.455, "b": 11.516, "c": 11.367}, "sites": [["Sr", "4c", 0, 0.1141, 0.25], ["Cm", "8f", 0, 0.3681, 0.0745], ["O", "4a", 0, 0, 0], ["O", "4c", 0, 0.463, 0.25], ["O", "8f", 0, 0.266, 0.6117]], "relaxed_in": "r²SCAN", "starting_structure": "a guess, made by putting other elements into another crystal's structure, with its cell estimated from like compounds, by learned potentials and a fit to DFT's volumes"}, "ground_state": {"method": "r²SCAN", "program": "dft", "energy_above_hull_meV_per_atom": 41}, "notes_on_the_results": {"notes": ["By their coarse meshes of k-points, the list's energies can be several meV off.", "Another structure of this formula, one built by analogy with a form of SrNd₂O₄, in space group Pnma, lies 31 meV per atom below the crystal.", "Spins are parallel out to 3.45 Å, and opposed in all of the Cm–Cm pairs at 3.48 Å and in all at 3.64 Å. The spins form alternating (001) layers, 1.7 to 4.0 Å apart. The pairs that O bridges at over 140° are Cm–O–Cm at 4.90 Å (180°), all opposed.", "This is the lowest state found from 13 collinear starts. The list's distances and energies, per Cm, are from rougher runs with fewer k-points, on the structure relaxed from parallel spins. With the full k-points, and relaxed only where that promised a gain, this state lies 21 meV per Cm below parallel spins. Relaxing this order promised next to no gain, so its structure is the one to which the parallel start relaxed. In rougher runs, whose k-points may differ, another magnetic order lies only 2.9 meV per Cm above the one that is given, and has a gap in r²SCAN that is about 0.3 eV narrower. The list leaves out further states, from −16.3 up."]}}